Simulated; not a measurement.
{"series": "Ideal strengths of black-phosphorus-type P", "what_changes": "the load", "about": "These values are gathered from the members' own records, and the series may have further members that aren't given here. A pair of members is compared in the methods that have both. The methods disagree on it if two put it in opposite orders, each by more than any stated margin, and it's otherwise too close to tell if one is within that margin. Signs are counted likewise. A percentage is null where the mean size is within the margin. Agreement between methods doesn't show that they're right.", "quantities": [{"quantity": "the peak stress, in GPa", "methods_and_checks": [{"for": ["tension along [0 0 1]", "tension along [0 1 0]", "tension along [1 0 0]"], "about": "The ideal strength is the first peak of the true stress against the engineering strain, along a path that keeps the cell's periodicity and the symmetry that the load leaves. It is an upper bound for a crystal with no defects, and real ones usually fail far below it. Each functional followed its own path in VASP 6.6.1 (a patched build), but any value of HSE06's is an estimate from a single point. On the cases calculated so far, the main method missed its check against published measurements, most of them taken from abstracts or at second hand: the limit in tension should be at least the strength of the best whiskers, nanowires and sheets, and was 2.4 times that at the median of 31 axes. But it was over 10% below in 5, mostly fcc metals along [1 1 0], whose measurements are themselves doubtful. Over all, the order was right in 84% of the pairs whose measurements differ by over 30%. "}, {"for": ["shear on (0 1 0) along [0 0 1]", "shear on (0 1 0) along [1 0 0]", "shear on (0 1 0) along [1 0 1]"], "about": "The ideal strength is the first peak of the true stress against the engineering strain, along a path that keeps the cell's periodicity and the symmetry that the load leaves. It is an upper bound for a crystal with no defects, and real ones usually fail far below it. Each functional followed its own path in VASP 6.6.1 (a patched build), but any value of HSE06's is an estimate from a single point. On the cases calculated so far, the main method missed its check against published measurements, most of them taken from abstracts or at second hand: a crystal's lowest limit in shear differed from the stress at an indenter's first pop-in by 38% (1.9 GPa) at the median of 22 crystals, and was the higher in 12, and the order was right in 83% of the pairs whose measurements differ by over 30%. "}], "members": [{"member": "tension along [0 0 1]", "r2SCAN+rVV10": 8.47, "rev-vdW-DF2": 7.45, "optB88-vdW": 7.24, "HSE06": 10.6}, {"member": "tension along [0 1 0]", "note": "In r²SCAN+rVV10 the path becomes unstable at about 5.9% strain and 1.73 GPa, which is 81% of its highest stress, by a long elastic wave that runs along about (0, -1, 0) in x, y and z and moves the atoms along (0, 0, 1). Beyond that the crystal would leave this path. It may fail there, or turn into a less symmetric form that carries more, which wasn't followed.", "r2SCAN+rVV10": 2.14, "rev-vdW-DF2": 2.49, "optB88-vdW": 2.18}, {"member": "tension along [1 0 0]", "note": "In r²SCAN+rVV10 the path becomes unstable at about 21.5% strain and 19.1 GPa, which is 96% of its highest stress, by a soft phonon at Γ. Beyond that the crystal would leave this path. It may fail there, or turn into a less symmetric form that carries more, which wasn't followed.", "r2SCAN+rVV10": 20.0, "rev-vdW-DF2": 17.5, "optB88-vdW": 17.0, "HSE06": 23.7}, {"member": "shear on (0 1 0) along [0 0 1]", "note": "In r²SCAN+rVV10 the path becomes unstable at about 19.8% strain and 1.3 GPa, which is 93% of its highest stress, by a long elastic wave that runs along about (-0.1, 0, 1) in x, y and z and moves the atoms along (0, 1, 0). Beyond that the crystal would leave this path. It may fail there, or turn into a less symmetric form that carries more, which wasn't followed.", "r2SCAN+rVV10": 1.4, "rev-vdW-DF2": 1.59, "optB88-vdW": 1.26}, {"member": "shear on (0 1 0) along [1 0 0]", "note": "In r²SCAN+rVV10 the path becomes unstable at about 7.8% strain and 0.96 GPa, which is 91% of its highest stress, by a long elastic wave that runs along about (0, 0, 1) in x, y and z and moves the atoms along (0, 1, 0). Beyond that the crystal would leave this path. It may fail there, or turn into a less symmetric form that carries more, which wasn't followed.", "r2SCAN+rVV10": 1.06, "rev-vdW-DF2": 0.95, "optB88-vdW": 0.78}, {"member": "shear on (0 1 0) along [1 0 1]", "r2SCAN+rVV10": 0.7, "rev-vdW-DF2": 0.76, "optB88-vdW": 0.57}], "agreement": {"margin": 0.2, "all methods": {"on_each_member's_sign": {"agree": 6, "disagree": 0}, "on_each_pair's_order": {"agree": 14, "disagree": 0, "too_close_to_tell": 1}}, "rev-vdW-DF2 against r2SCAN+rVV10": {"on_each_member's_sign": {"agree": 6, "disagree": 0}, "on_each_pair's_order": {"agree": 14, "disagree": 0, "too_close_to_tell": 1}, "mean_difference": -0.505, "mean_absolute_difference_as_percent_of_the_mean_size": 12.5, "mean_absolute_difference_in_changes_between_members_as_percent_of_their_mean_size": 15.1}, "optB88-vdW against r2SCAN+rVV10": {"on_each_member's_sign": {"agree": 6, "disagree": 0}, "on_each_pair's_order": {"agree": 15, "disagree": 0}, "mean_difference": -0.79, "mean_absolute_difference_as_percent_of_the_mean_size": 14.3, "mean_absolute_difference_in_changes_between_members_as_percent_of_their_mean_size": 15.6}, "HSE06 against r2SCAN+rVV10": {"on_each_member's_sign": {"agree": 2, "disagree": 0}, "on_each_pair's_order": {"agree": 1, "disagree": 0}, "mean_difference": 2.91, "mean_absolute_difference_as_percent_of_the_mean_size": 20.5, "mean_absolute_difference_in_changes_between_members_as_percent_of_their_mean_size": 13.6}}}, {"quantity": "the strain at the peak, in per cent", "methods_and_checks": [{"for": ["tension along [0 0 1]", "tension along [0 1 0]", "tension along [1 0 0]"], "about": "The ideal strength is the first peak of the true stress against the engineering strain, along a path that keeps the cell's periodicity and the symmetry that the load leaves. It is an upper bound for a crystal with no defects, and real ones usually fail far below it. Each functional followed its own path in VASP 6.6.1 (a patched build), but any value of HSE06's is an estimate from a single point. On the cases calculated so far, the main method missed its check against published measurements, most of them taken from abstracts or at second hand: the limit in tension should be at least the strength of the best whiskers, nanowires and sheets, and was 2.4 times that at the median of 31 axes. But it was over 10% below in 5, mostly fcc metals along [1 1 0], whose measurements are themselves doubtful. Over all, the order was right in 84% of the pairs whose measurements differ by over 30%. "}, {"for": ["shear on (0 1 0) along [0 0 1]", "shear on (0 1 0) along [1 0 0]", "shear on (0 1 0) along [1 0 1]"], "about": "The ideal strength is the first peak of the true stress against the engineering strain, along a path that keeps the cell's periodicity and the symmetry that the load leaves. It is an upper bound for a crystal with no defects, and real ones usually fail far below it. Each functional followed its own path in VASP 6.6.1 (a patched build), but any value of HSE06's is an estimate from a single point. On the cases calculated so far, the main method missed its check against published measurements, most of them taken from abstracts or at second hand: a crystal's lowest limit in shear differed from the stress at an indenter's first pop-in by 38% (1.9 GPa) at the median of 22 crystals, and was the higher in 12, and the order was right in 83% of the pairs whose measurements differ by over 30%. "}], "members": [{"member": "tension along [0 0 1]", "r2SCAN+rVV10": 27.5, "rev-vdW-DF2": 30.0, "optB88-vdW": 30.0}, {"member": "tension along [0 1 0]", "note": "In r²SCAN+rVV10 the path becomes unstable at about 5.9% strain and 1.73 GPa, which is 81% of its highest stress, by a long elastic wave that runs along about (0, -1, 0) in x, y and z and moves the atoms along (0, 0, 1). Beyond that the crystal would leave this path. It may fail there, or turn into a less symmetric form that carries more, which wasn't followed.", "r2SCAN+rVV10": 12.5, "rev-vdW-DF2": 11.2, "optB88-vdW": 11.2}, {"member": "tension along [1 0 0]", "note": "In r²SCAN+rVV10 the path becomes unstable at about 21.5% strain and 19.1 GPa, which is 96% of its highest stress, by a soft phonon at Γ. Beyond that the crystal would leave this path. It may fail there, or turn into a less symmetric form that carries more, which wasn't followed.", "r2SCAN+rVV10": 25.0, "rev-vdW-DF2": 23.6, "optB88-vdW": 25.0}, {"member": "shear on (0 1 0) along [0 0 1]", "note": "In r²SCAN+rVV10 the path becomes unstable at about 19.8% strain and 1.3 GPa, which is 93% of its highest stress, by a long elastic wave that runs along about (-0.1, 0, 1) in x, y and z and moves the atoms along (0, 1, 0). Beyond that the crystal would leave this path. It may fail there, or turn into a less symmetric form that carries more, which wasn't followed.", "r2SCAN+rVV10": 22.8, "rev-vdW-DF2": 22.0, "optB88-vdW": 22.3}, {"member": "shear on (0 1 0) along [1 0 0]", "note": "In r²SCAN+rVV10 the path becomes unstable at about 7.8% strain and 0.96 GPa, which is 91% of its highest stress, by a long elastic wave that runs along about (0, 0, 1) in x, y and z and moves the atoms along (0, 1, 0). Beyond that the crystal would leave this path. It may fail there, or turn into a less symmetric form that carries more, which wasn't followed.", "r2SCAN+rVV10": 11.4, "rev-vdW-DF2": 10.5, "optB88-vdW": 10.5}, {"member": "shear on (0 1 0) along [1 0 1]", "r2SCAN+rVV10": 14.0, "rev-vdW-DF2": 13.2, "optB88-vdW": 14.0}], "agreement": {"margin": 2.0, "all methods": {"on_each_member's_sign": {"agree": 6, "disagree": 0}, "on_each_pair's_order": {"agree": 12, "disagree": 0, "too_close_to_tell": 3}}, "rev-vdW-DF2 against r2SCAN+rVV10": {"on_each_member's_sign": {"agree": 6, "disagree": 0}, "on_each_pair's_order": {"agree": 12, "disagree": 0, "too_close_to_tell": 3}, "mean_difference": -0.45, "mean_absolute_difference_as_percent_of_the_mean_size": 6.8, "mean_absolute_difference_in_changes_between_members_as_percent_of_their_mean_size": 16.6}, "optB88-vdW against r2SCAN+rVV10": {"on_each_member's_sign": {"agree": 6, "disagree": 0}, "on_each_pair's_order": {"agree": 13, "disagree": 0, "too_close_to_tell": 2}, "mean_difference": -0.0333, "mean_absolute_difference_as_percent_of_the_mean_size": 4.6, "mean_absolute_difference_in_changes_between_members_as_percent_of_their_mean_size": 17.5}}}]}